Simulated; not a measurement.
{"material": "P-6m2 NbN(10-10) on P-6m2 InSe(0001)", "family": "metals on semiconductors and insulators", "design": {"substrate": "InSe P-6m2", "film": "NbN P-6m2", "fit": 1}, "method": "One abrupt interface between two stoichiometric slabs in vacuum, at 0 K, with the film strained to the substrate. Indices are on the axes of each space group's standard setting. Each crystal was relaxed beforehand in r²SCAN+rVV10 in VASP. The learned potential PET-MAD ranked its faces and endings, and with D3 chose the arrangement, and but for magnetic metals and some other magnets set the film's thinning and inner displacements and each slab's far face, which DFT holds as they are. r²SCAN+rVV10 in our DFT code (PAW, 480 eV, dipole correction) relaxed up to 6 Å on each side of the interface, and the same atoms of each slab alone, for up to three pairs of endings. The values are those of the pair with the highest work of separation less the cost of its two cuts, which is the potential's less what the bare slabs gain in DFT. Band edges are those of the unstrained bulk crystals in HSE06, plus any spin–orbit shift from r²SCAN in VASP, lined up by the atoms' potentials in each slab's middle, and followed to the interface along any field there.", "check_against_measurements": {"summary": "The barriers were compared with published measurements on 249 pairs, whatever face was measured and with a pair's two barriers related by its measured gap, and were 0.45 eV off for electrons and 0.53 for holes (root mean square), with the largest misses on wide gaps. Their differences between two substrates under one metal beat predicting none, though for electrons only narrowly without the gaps of over 5 eV, but those between two metals on one substrate didn't: they were 0.44 eV off against 0.38, though 70% of those measured at 0.2 eV or more had the right sign. The works were compared with those of 62 pairs, mostly from liquid drops on ceramics or glass and then raised by 28% (the median by which the solid metals' calculated surface energies exceed their liquids' measured surface tensions), and were 0.76 J/m² too high on average, most of all on nitrides, SiC and diamond, and their differences were worse than predicting none (1.04 against 0.54 J/m²). The dipole is unchecked. Where two metals' barriers were calculated to differ by 0.65 eV or more, the measured difference was typically a third of that, so a ranking of metals is the calculation's, and may not hold in real contacts. The 25 electron barriers that were calculated at 0.6 eV or less, with 1.5 eV or more for holes, were 0.5 eV too low on average. About a fifth of the library was added after this comparison: most of its magnets, ordered alloys and semimetals, every crystal of over 24 atoms, and those with Pr, Nd or a noble gas. Eleven electron barriers with those metals, seven of them Cr's, were then 0.77 eV off, or 0.43 without Cr on BN, which was 2.2 eV too low. Three more were stopped unfinished.", "properties": {"electron barrier": {"bar": "missed, with an error in a change of substrate of 0.63 eV, against a bar of 0.40 and 1.31 for predicting no change", "least_change_taken_as_resolved": "0.65 eV"}, "hole barrier": {"bar": "missed, with an error in a change of substrate of 0.80 eV, against a bar of 0.40 and 1.71 for predicting no change", "least_change_taken_as_resolved": "0.8 eV"}}, "failed": {"a barrier's change between two metals on one substrate": "an error of 0.44 eV, against a bar of 0.40 and 0.38 for predicting no change", "work of separation": "an error in a change of 1.04 J/m², against a bar of 0.45 and 0.54 for predicting no change"}}, "warnings": ["Nothing tests how far the two crystals would react in time, or whether this interface could be grown. Other faces, endings or oxygen contents can give very different values."], "caution": "Some of these results are doubtful; see the notes after them.", "substrate": {"formula": "InSe", "space_group": "P-6m2", "lattice_lengths_A": [4.026, 4.026, 16.891], "face": "(0001)", "cells_in_the_ending": 1, "outer_planes_before_relaxing": "Se, In at 1.3 Å", "on_the_relaxed_bare_face": "each element's outermost atom lies at a depth of 0.0 Å for Se and 1.3 Å for In", "hse06_gap_eV": 1.1, "r2scan_rvv10_gap_without_spin_orbit_coupling_eV": 0.79, "spin_orbit_coupling_included": true, "bare_ionisation_energy_eV": 5.66, "bare_electron_affinity_eV": 4.56}, "film": {"formula": "NbN", "space_group": "P-6m2", "lattice_lengths_A": [2.948, 2.948, 2.873], "face": "(10-10)", "cells_in_the_ending": 1, "outer_planes_before_relaxing": "N, Nb at 0.9 Å, N at 2.6 Å", "on_the_relaxed_bare_face": "each element's outermost atom lies at a depth of 0.0 Å for N and 0.6 Å for Nb", "note": "The lattice lengths are the unstrained crystal's, and the bare levels the strained film's.", "bare_work_function_eV": 5.6}, "fit": "5 cells of NbN(10-10) on 3 of InSe(0001), with [1-213] along [11-20], in 42.1 Å² and 98 atoms; the film is strained by +2.1% and −2.6% in the plane and +0.3% along its normal", "values": {"electron_barrier_eV": 0.99, "hole_barrier_eV": 0.11, "work_of_separation_J_per_m2": 0.31, "shortest_distance_across_A": 3.24, "interface_dipole_eV": 0.05}, "standard_errors": {"electron_barrier_eV": 0.2, "hole_barrier_eV": 0.2, "interface_dipole_eV": 0.2}, "definitions": {"electron_barrier_eV": "The substrate's conduction edge less the Fermi level.", "hole_barrier_eV": "The Fermi level less the substrate's valence edge.", "work_of_separation_J_per_m2": "The energy to part the interface into two relaxed slabs, with the film still strained.", "shortest_distance_across_A": "The shortest distance between an atom of the substrate and one of the film.", "interface_dipole_eV": "How far joining raises the film's levels against the substrate's, from where a common vacuum level puts them.", "standard_errors": "Rough allowances for tied endings, a field in a slab, charge in r²SCAN's bands or a semimetal's gap on the k-mesh. They aren't statistical, and leave out the method's own error."}, "search": ["the learned potential PET-MAD, with D3's dispersion, relaxed 32 placings, and has a work of separation of 0.33 J/m² for this one", "InSe ends, before relaxing and in one cell of its face, in Se, In at 1.3 Å", "NbN ends, before relaxing and in one cell of its face, in N, Nb at 0.9 Å, N at 2.6 Å"], "other_endings": [], "bonding": "shortest distance across 3.24 Å (N–Se, the film's atom first); contacts within 1.17 times their covalent radii and 0.7 Å of both atoms' shortest: none", "structure": {"cell_A": [[4.026, 0.0, 0.0], [-2.013, 10.46, 0.0], [0.0, 0.0, 57.6]], "symbols": "Se In In Se Se In In Se Se In In Se Se In In Se Se In In Se Se In In Se Se In In Se Se In In Se Se In In Se Se In In Se Se In In Se Se In In Se Nb N Nb N Nb N Nb N Nb N Nb N Nb N Nb N Nb N Nb N Nb N Nb N Nb N Nb N Nb N Nb N Nb N Nb N Nb N Nb N Nb N Nb N Nb N Nb N Nb N", "substrate_atoms": 48, "positions_from_the_learned_potential_A": [[0.0, 0.01, 6.5], [0.0, 2.33, 7.78], [0.0, 2.32, 10.57], [0.0, 0.0, 11.83], [2.01, 1.16, 14.96], [0.0, 0.0, 16.22], [0.0, 0.0, 19.01], [2.01, 1.16, 20.28], [0.0, 0.0, 23.4], [0.0, 2.32, 24.67], [0.0, 2.32, 27.46], [0.0, 0.0, 28.72], [2.01, 1.16, 31.85], [4.02, 0.0, 33.11], [0.01, 0.01, 35.91], [2.01, 1.18, 37.18], [2.02, 3.49, 6.5], [2.02, 5.82, 7.78], [2.01, 5.81, 10.57], [2.01, 3.49, 11.83], [0.0, 4.65, 14.96], [2.01, 3.49, 16.22], [2.01, 3.49, 19.01], [0.0, 4.65, 20.28], [2.01, 3.49, 23.4], [2.01, 5.81, 24.67], [2.01, 5.81, 27.46], [2.01, 3.49, 28.72], [0.0, 4.65, 31.85], [2.01, 3.49, 33.11], [1.98, 3.49, 35.91], [-0.04, 4.64, 37.17], [0.0, 6.98, 6.5], [0.0, 9.3, 7.78], [0.0, 9.3, 10.57], [0.0, 6.97, 11.83], [2.01, 8.14, 14.96], [0.0, 6.97, 16.22], [0.0, 6.97, 19.01], [2.01, 8.14, 20.28], [0.0, 6.97, 23.4], [0.0, 9.3, 24.67], [0.0, 9.3, 27.46], [0.0, 6.97, 28.72], [2.01, 8.14, 31.85], [0.0, 6.97, 33.11], [0.04, 6.96, 35.9], [2.07, 8.13, 37.15], [3.36, 0.02, 51.1], [3.36, 2.11, 50.23], [2.35, 1.06, 48.56], [2.35, 3.15, 47.69], [3.36, 0.01, 45.99], [3.36, 2.1, 45.13], [2.35, 1.06, 43.42], [2.36, 3.15, 42.56], [1.35, 2.1, 40.8], [3.36, 2.1, 40.19], [-0.67, 4.2, 51.1], [-0.67, 6.29, 50.23], [2.35, 5.24, 48.56], [2.35, 7.34, 47.69], [-0.67, 4.19, 45.99], [-0.67, 6.29, 45.13], [2.36, 5.24, 43.42], [2.35, 7.33, 42.57], [1.35, 6.29, 40.81], [-0.67, 6.29, 40.19], [1.35, 2.11, 51.1], [1.34, 4.2, 50.23], [0.34, 3.15, 48.56], [0.34, 5.24, 47.69], [1.34, 2.1, 45.99], [1.35, 4.19, 45.13], [0.34, 3.15, 43.42], [0.34, 5.24, 42.56], [-0.66, 4.19, 40.8], [1.36, 4.19, 40.19], [-0.67, 8.39, 51.1], [1.34, 0.01, 50.23], [-1.68, 9.43, 48.56], [0.34, 1.06, 47.69], [-0.67, 8.38, 45.99], [1.35, 0.01, 45.13], [-1.67, 9.42, 43.43], [0.34, 1.06, 42.57], [3.35, 0.01, 40.82], [-0.67, 10.46, 40.2], [1.35, 6.3, 51.1], [1.34, 8.38, 50.23], [0.34, 7.34, 48.56], [0.34, 9.43, 47.69], [1.34, 6.29, 45.99], [1.35, 8.38, 45.13], [0.34, 7.33, 43.43], [0.34, 9.42, 42.58], [-0.67, 8.38, 40.82], [1.33, 8.38, 40.21]], "relaxed_positions_A": [[0.0, 0.01, 6.5], [0.0, 2.33, 7.78], [0.0, 2.32, 10.57], [0.0, 0.0, 11.83], [2.01, 1.16, 14.96], [0.0, 0.0, 16.22], [0.0, 0.0, 19.01], [2.01, 1.16, 20.28], [0.0, 0.0, 23.4], [0.0, 2.32, 24.67], [0.0, 2.32, 27.46], [0.0, 0.0, 28.72], [2.01, 1.16, 31.85], [4.02, 0.0, 33.1], [-0.0, 0.01, 35.88], [2.0, 1.17, 37.15], [2.02, 3.49, 6.5], [2.02, 5.82, 7.78], [2.01, 5.81, 10.57], [2.01, 3.49, 11.83], [0.0, 4.65, 14.96], [2.01, 3.49, 16.22], [2.01, 3.49, 19.01], [0.0, 4.65, 20.28], [2.01, 3.49, 23.4], [2.01, 5.81, 24.67], [2.01, 5.81, 27.46], [2.01, 3.49, 28.72], [0.0, 4.65, 31.85], [2.01, 3.49, 33.11], [1.98, 3.49, 35.88], [-0.04, 4.64, 37.15], [0.0, 6.98, 6.5], [0.0, 9.3, 7.78], [0.0, 9.3, 10.57], [0.0, 6.97, 11.83], [2.01, 8.14, 14.96], [0.0, 6.97, 16.22], [0.0, 6.97, 19.01], [2.01, 8.14, 20.28], [0.0, 6.97, 23.4], [0.0, 9.3, 24.67], [0.0, 9.3, 27.46], [0.0, 6.97, 28.72], [2.01, 8.14, 31.85], [0.0, 6.97, 33.1], [0.02, 6.96, 35.88], [2.05, 8.14, 37.12], [3.36, 0.02, 51.14], [3.36, 2.11, 50.28], [2.35, 1.06, 48.61], [2.35, 3.15, 47.74], [3.36, 0.01, 46.04], [3.36, 2.1, 45.18], [2.36, 1.06, 43.46], [2.36, 3.15, 42.61], [1.35, 2.1, 40.84], [3.37, 2.1, 40.25], [-0.66, 4.2, 51.14], [-0.67, 6.29, 50.28], [2.35, 5.24, 48.61], [2.35, 7.33, 47.74], [-0.66, 4.19, 46.04], [-0.66, 6.29, 45.18], [2.36, 5.24, 43.46], [2.36, 7.33, 42.62], [1.35, 6.29, 40.86], [-0.66, 6.3, 40.25], [1.35, 2.11, 51.14], [1.35, 4.2, 50.28], [0.34, 3.15, 48.61], [0.34, 5.24, 47.74], [1.35, 2.1, 46.04], [1.35, 4.19, 45.18], [0.35, 3.15, 43.46], [0.35, 5.24, 42.61], [-0.66, 4.19, 40.84], [1.36, 4.19, 40.25], [-0.66, 8.39, 51.14], [1.35, 0.01, 50.28], [-1.67, 9.43, 48.61], [0.34, 1.06, 47.74], [-0.66, 8.38, 46.04], [1.35, 0.01, 45.18], [-1.67, 9.42, 43.47], [0.34, 1.06, 42.61], [3.36, 0.01, 40.86], [-0.67, 10.46, 40.26], [1.35, 6.3, 51.14], [1.35, 8.38, 50.28], [0.34, 7.34, 48.61], [0.34, 9.43, 47.74], [1.35, 6.29, 46.04], [1.35, 8.38, 45.18], [0.34, 7.33, 43.46], [0.34, 9.42, 42.62], [-0.66, 8.38, 40.86], [1.34, 8.38, 40.28]], "largest_force_eV_per_A": 0.023}, "notes_on_the_results": {"known_limit": "Against measurements of liquid metals on crystals with a gap, this method's works of separation did worse than predicting no change. They are those of ideal, clean faces, and can be many times the measured ones, above all on diamond, SiC and nitrides. ", "warnings": ["The Fermi level has reached r²SCAN's own valence band, whose carriers hold it back, so the barriers are less sure. The edges are read just behind the relaxed atoms."]}, "run_times": ["structure search with the learned potential PET-MAD and D3 (98 atoms): 94 s on 16 vCPUs (Intel Xeon).", "r²SCAN+rVV10 potentials and edges of a bulk crystal in our DFT code (8 atoms): 7 s on 16 vCPUs (AMD EPYC).", "HSE06 band edges of a bulk crystal in our DFT code (8 atoms): 10 s on 16 vCPUs (AMD EPYC).", "r²SCAN+rVV10 relaxation of a slab in our DFT code, 3 runs (48 to 98 atoms): 26 to 384 s each on 16 vCPUs (AMD EPYC, Intel Xeon).", "r²SCAN+rVV10 single point of a slab in our DFT code, 3 runs (48 to 98 atoms): 32 to 246 s each on 16 vCPUs (AMD EPYC)."]}